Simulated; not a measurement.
{"formula": "Mg6Ag2Zn", "space_group": "Immm", "property": "plasma frequency and Fermi velocity", "method": {"name": "r²SCAN", "program": "The DFT code and BoltzTraP2 26.3.1", "known_error": "In our tests on 28 metals, its plasma frequencies missed the measured ones by 13% in the median and were mostly too high, most of all in the magnets Fe and FeSn, at 1.7 and 2.6 times the measured."}, "notes": ["BoltzTraP2 interpolated the bands from 4913 irreducible k-points. The sums over the Fermi surface are at 300 K, without spin–orbit coupling. The plasma frequency is Drude's, unscreened. All electrons are taken to have one mean free path λ, which isn't calculated. Correlations that make electrons heavier are left out."], "structure": {"cell": {"a": 8.454, "b": 9.068, "c": 9.471}, "sites": [["Mg", "8l", 0, 0.218, 0.1653], ["Mg", "8m", 0.3124, 0, 0.253], ["Mg", "8n", 0.3172, 0.2814, 0], ["Ag", "4e", 0.1682, 0, 0], ["Ag", "4i", 0, 0, 0.3555], ["Zn", "2b", 0, 0.5, 0.5], ["Zn", "2d", 0.5, 0, 0.5]], "relaxed_in": "r²SCAN", "starting_structure": "a guess, made by putting other elements into a known structure and scaling its cell"}, "values": {"plasma_frequency_eV": 5.1, "rms_fermi_velocity_1e5_m_per_s": 8.29, "resistivity_times_mean_free_path_1e-16_ohm_m2": 17.1, "lowest_plasma_frequency_eV": 4.72, "highest_plasma_frequency_eV": 5.58, "resistivity_times_mean_free_path_along_best_axis_1e-16_ohm_m2": 14.8, "resistivity_times_mean_free_path_along_worst_axis_1e-16_ohm_m2": 19.9}, "ground_state": {"method": "r²SCAN", "program": "dft", "energy_above_hull_meV_per_atom": 54, "magnetic_order": "none"}, "notes_on_the_results": {"notes": ["The plasma frequency is 5.58 eV along c, 4.95 along b and 4.72 along a, with a root mean square of 5.10. On their own k-mesh, these sums have 0.29 states per eV and atom at the Fermi level.", "The resistivity times λ is 14.8 × 10⁻¹⁶ Ω m² along c, 17.4 along b and 19.9 along a, with a harmonic mean of 17.1."]}, "run_times": {"this_property": ["r²SCAN single point with band energies, 16 runs (18 atoms, 5×5×5 k-mesh): from 13 s (bands at 46 k-points) to 2.1 min (bands at 983 k-points) on 16 vCPUs, summing to 18 min.", "BoltzTraP2, band interpolation and Boltzmann transport, 5 runs (18 atoms, 7 bands): from 8 s (46 irreducible k-points) to 29 s (1,718 irreducible k-points) on 4 vCPUs (AMD EPYC), summing to 72 s.", "BoltzTraP2, band interpolation and Boltzmann transport (18 atoms, 7 bands, 4,913 irreducible k-points): 1.8 min on 32 vCPUs (AMD EPYC).", "Together these used 5.8 vCPU-hours."]}}